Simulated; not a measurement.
{"film": "amorphous InGaZnO₄ (cooled at 3 K/ps)", "defect": "an added O₂ molecule", "series": "O₂ molecules in amorphous InGaZnO₄ (cooled at 3 K/ps), from site to site", "method": "Plane-wave PAW DFT in our DFT code, at the one k-point (¼, ¼, ¼) and at the film's own fixed lattice. r²SCAN found the structures, with the middle of a smooth cutoff at 330 eV in the searches and then at 540 eV. HSE06, DD-PBE0 and HISS are single points at those structures, at 510 eV. DD-PBE0 has 1/ε∞ = 0.275 of exact exchange, by the film's calculated ε∞, and HISS is a double range-separated hybrid. An even number of electrons was relaxed without spin, and then tested for a lower magnetic state in r²SCAN, but not in the hybrids. \"HSE06, relaxed\" is no single point, but has each structure converged again in HSE06. At each charge DFT relaxed starting structures about the site. Where a first round of those gave a form of the wanted sort, with an even number of electrons, a learned potential proposed more. The lowest form of that sort was taken, which needn't be the lowest in the cell. Where hops were searched, it then settled, step by step, into any lower minimum that it reaches with its charge kept, either over less than 0.2 eV or, if that minimum is no hop away, by a way no higher than its lowest hop. The film wasn't annealed about it. The two added O stay bonded: as a molecule at 0, a superoxide at −1 and a peroxide at −2. Unlike other even forms, the molecule was relaxed with spin, as a triplet, and has to keep at least 1.4 of its spin of 2 on its own atoms. Two separate added O may lie lower, and so may the charge −4, as two oxide ions. The first starts lay within about 3.5 Å of the chosen O, and were followed wherever they relaxed to. No dispersion correction was added, which would lower a molecule's energy in the film. Its turning and rattling are treated as harmonic vibrations, which is crude in a wide void. A hop moves the defect by over 1.5 Å, or changes which anions are bonded to each other. It keeps its charge all the way, and in r²SCAN has a barrier back of at least 0.15 eV. Ways on which the charge leaves for a band weren't aimed at, and don't count. A hop may only cross the void that it's in, and leaving that can take several times as much, so the lowest doesn't show how mobile it is. It starts beside its cell's widest void, so the barriers to leaving that are probably higher than those between narrower places. Only the triplet's moves to other voids were aimed at, and at most sites only to those in which the molecule has at least 1.6 of its spin. That shuts out narrow voids, and any where it shares its spin with the film's O. A way counts if it keeps 1.4 at every minimum, though it may have less at a saddle. Splitting, or bonding to the film's O as a singlet, may be easier. A hop's barrier is r²SCAN's highest saddle over the start, with no zero-point energy or correction for images. Where it has several, those within 0.1 eV of that one were tested too, and some lower ones, as where its prefactor is large. Its rate adds the waiting time over any of them that lengthens the wait by a quarter or more in some method. An untested one may still be the slowest. A rate is along that one way, and counts no time in any minimum but the start. A hop's end may fall further. A single hop may be undone, so these aren't the activation energies of diffusion. Climbing-image nudged elastic bands (NEBs) ran towards the likeliest neighbouring minima. A saddle was sought at each hump, and any that converged was relaxed down both sides, until saddles, or NEBs with no hump, joined the two ends, or a few rounds had run. The lowest hops found are given, with each sort of end in turn. Rates are from harmonic transition-state theory with quantum modes and no thermal expansion, times Skodje and Truhlar's tunnelling factor for a parabolic barrier. A prefactor is one saddle's rate divided by exp(−barrier/kT), so it includes the zero-point energy, which the barrier leaves out. Every method's rate has r²SCAN's prefactor, in which any other mode within 15 cm⁻¹ of zero counts as 15. The modes are the whole cell's, at the lower cutoff. Structures and charges are r²SCAN's. A way that was still unjoined after a few rounds of NEBs was dropped, unless those put it under every joined hop, in which case more were run. In, Ga and Zn count as bonded to O, F or N within 2.65, 2.35 and 2.5 Å, and to Cl within 0.35 more. Two anions are bonded within 2.1 Å, or 2.3 with Cl. A metal's count of O leaves out an added O₂. Its bond to O is broken or made if it passes that length by 0.15 Å on both sides.", "film's_making": "The film is modelled by 8 cubic, periodic and stoichiometric cells of 168 atoms, with no surface and no hydrogen of their own. A learned potential cooled each from a melt, at 3 K/ps from 1,900 to 700 K, at no pressure. r²SCAN relaxed the cells to zero pressure, though a cube keeps a shear stress of about 1 GPa, and aged them: it put a vacancy (neutral, and +2) or a proton at each O, or a hydride beside each metal atom, relaxed, undid that and relaxed again, and kept any form that was over 0.04 eV lower with no O–O or metal–metal bond. A wider search can still find lower ones. A sputtered or ALD film isn't made so, and its structure may differ.", "known_errors": "At 14 sites of seven such defects in two compositions, r²SCAN's search was repeated with about twice the starts and paths. Two, of F and Cl in an O's place, found lower starts and hadn't ended. Of the others' 14 lowest barriers, eight stayed within 0.05 eV, and six fell, by 3 to 23%, so a lower hop is often missed. Converged again in cells four times as large, in r²SCAN at the lower cutoff, 13 barriers moved by 0.06 eV (root mean square; 4% of their mean), and one of them by about 20%. Another, which moves 26 atoms, didn't converge there. At the same structures, 94 r²SCAN barriers, none of them O₂'s, differed in VASP by 0.05 eV (root mean square; 4% of their mean), and the oxide ion's by 9%. Against the RPA at the same structures, 131 barriers of F, Cl, N₂ and the oxide ion differed by 8% in r²SCAN, 4% in HSE06, 5% in DD-PBE0 and 14% in HISS (root mean squares, over their mean of 1.3 eV). These defects' prefactors weren't tested, and nor was the harmonic approximation.", "lab_check": "We know of no measured barrier or rate that is surely this defect's, so these values are unchecked.", "cell": {"atoms": "In24 Ga24 Zn24 O96", "side_Å": 12.76, "film's_density_g/cm³": 5.88}, "site": "cell 4, site 124, an O that was chosen beside its cell's widest void", "charges": [{"charge": "0", "start": {"it_is": "a triplet O₂ molecule", "bonds": ["O–O at 1.210 Å"], "its_anions": [{"atom": "O", "its_metals_(and_how_many_O_each_has)": "none", "Bader_charge_e": -0.06, "spin": 0.9}, {"atom": "O", "its_metals_(and_how_many_O_each_has)": "none", "Bader_charge_e": -0.06, "spin": 0.92}]}, "other_charges'_lowest_forms,_with_electrons_at_the_conduction_edge": {"−1": {"away_Å": 0.3, "over_this_start,_with_that_move_but_no_barrier_eV": {"r²SCAN": -0.17, "HSE06": -0.38, "DD-PBE0": -0.78, "HISS": -0.82, "HSE06, relaxed": -0.41}}, "−2": {"away_Å": 0.8, "over_this_start,_with_that_move_but_no_barrier_eV": {"r²SCAN": -0.13, "HSE06": -0.52, "DD-PBE0": -1.31, "HISS": -1.35, "HSE06, relaxed": -0.57}}}, "search": "12 relaxations at neighbouring places, 8 NEBs and 4 saddles, some of which may be the same", "hops": [{"hop": "O₂ moves to another place", "its_move_Å": 4.29, "saddles_on_the_way": 2, "film's_change": {"furthest_move": "O by 4.52 Å", "move_over_0.5_Å": "3 O", "bonds_broken": "1 Zn–O"}, "saddle": {"its_unstable_mode_moves_most": "O", "bonds": ["O–O at 1.230 Å"], "its_anions": [{"atom": "O", "its_metals_(and_how_many_O_each_has)": "Zn at 2.34 Å (4 O)", "Bader_charge_e": -0.08, "spin": 0.89}, {"atom": "O", "its_metals_(and_how_many_O_each_has)": "Zn at 2.31 Å (4 O)", "Bader_charge_e": -0.13, "spin": 0.81}], "moving_O's_metals": "Zn at 2.31 Å (4 O)", "atoms_within_3.5_Å_of_the_moving_O_xyz": "O 0.00 0.00 0.00; O -0.14 0.01 1.22; Zn 0.50 -2.25 0.14; Zn 0.30 2.37 -0.87; O 2.25 -1.19 -0.27; O 0.94 1.12 -2.11; O -1.40 -2.05 0.72; O -0.07 2.39 1.07; Zn -2.43 -0.44 0.92; O -2.61 1.29 0.05; Zn 2.55 0.41 -1.44; O 1.77 0.45 2.86; Ga 0.80 2.01 2.64; In 3.14 -0.05 1.38", "imaginary_wavenumber_cm⁻¹": 89}, "end": {"it_is": "a triplet O₂ molecule", "bonds": ["O–O at 1.232 Å"], "its_anions": [{"atom": "O", "its_metals_(and_how_many_O_each_has)": "Zn at 2.44 Å (4 O)", "Bader_charge_e": -0.18, "spin": 0.76}, {"atom": "O", "its_metals_(and_how_many_O_each_has)": "Zn at 2.25 Å (4 O)", "Bader_charge_e": -0.12, "spin": 0.8}]}, "end_over_the_start_eV": {"r²SCAN": 1.63, "HSE06": 1.79, "DD-PBE0": 1.8, "HISS": 1.84, "HSE06, relaxed": 1.74}, "barrier_eV": {"r²SCAN": 1.94, "HSE06": 2.07, "DD-PBE0": 2.08, "HISS": 2.16, "HSE06, relaxed": 2.04}, "barrier's_range_across_methods": {"eV": 0.22, "percent_of_their_mean": 10}, "zero-point_change_eV": 0.0, "rates": {"100 °C": {"prefactor_THz": 6.1, "log10_of_the_rate_per_second": {"r²SCAN": -13.5, "HSE06": -15.2, "DD-PBE0": -15.3, "HISS": -16.4, "HSE06, relaxed": -14.7}, "range_in_decades": 2.9}, "250 °C": {"prefactor_THz": 6.2, "log10_of_the_rate_per_second": {"r²SCAN": -5.9, "HSE06": -7.2, "DD-PBE0": -7.3, "HISS": -8.0, "HSE06, relaxed": -6.8}, "range_in_decades": 2.1}, "400 °C": {"prefactor_THz": 6.1, "log10_of_the_rate_per_second": {"r²SCAN": -1.8, "HSE06": -2.7, "DD-PBE0": -2.8, "HISS": -3.4, "HSE06, relaxed": -2.5}, "range_in_decades": 1.6}}}], "notes": ["In r²SCAN, HSE06, DD-PBE0, HISS and relaxed HSE06, another charge's lowest form lies under the top of every hop that was found, so it may sooner change its charge in a film that has free electrons. Doing so in place may take more."]}], "note_on_the_runs": "A run of rough relaxations has up to four, with the time of all and the steps of the longest.", "run_times": ["rough r²SCAN relaxations of a search, in our DFT code, 3 runs (170 atoms): 694 to 1,773 s each on 8 vCPUs (AMD EPYC, Intel Xeon).", "rough r²SCAN bands, with their saddles and descents, in our DFT code, 8 runs (170 atoms): 483 to 4,685 s each on 8 vCPUs (AMD EPYC, AMD EPYC 9755, Intel Xeon).", "r²SCAN saddle search and single point, in our DFT code (170 atoms): 613 s on 16 vCPUs (AMD EPYC).", "single points in HSE06, DD-PBE0, HISS, with the search for lower states, in our DFT code, 2 runs (170 atoms): 148 to 290 s each on one H100.", "HSE06 saddle search and single point, in our DFT code (170 atoms): 112 s on one H100.", "r²SCAN relaxation and single point, in our DFT code (170 atoms): 638 s on 16 vCPUs (AMD EPYC).", "HSE06 relaxation and single point, in our DFT code (170 atoms): 78 s on one H100.", "the whole cell's rough r²SCAN force constants, by finite differences, in our DFT code, 2 runs (170 atoms): 313 to 316 s each on one H100."]}